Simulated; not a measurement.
{"material": "amorphous Sb₂₂Ge₁₂S₄₄.₂Se₂₁.₈", "family": "chalcogenide glasses", "design": {"Ge": 12, "As": 0, "Sb": 22, "Si": 0, "Ga": 0, "chalcogens": {"S": 67, "Se": 33}}, "nominal_atomic_percent": {"Sb": 22, "Ge": 12, "S": 44.22, "Se": 21.78}, "method": "One small cell of this glass. Two learned potentials were used, both NEPs fitted to r²SCAN-D3. The second is the first, fitted further with 1,739 structures of Sb with S, Se or Te. The second quenched this cell from the melt, at the density of its own larger glasses. The first's quench, which is also among the runs, only gave the glass's own record its density. r²SCAN-D3 in the DFT code relaxed the atoms without spin, with the volume held, and HSE06 was run on the result. A gap lies between a cell's highest filled and lowest empty levels at Γ. The gap without tail states leaves about four orbitals per hundred atoms out of each band. The formation energy is from the elements' crystals, with no correction. The quench is many orders of magnitude faster than any real melt's, and the glass has no hydrogen or pores, so a deposited film may be denser or lighter. This composition may crystallise or unmix when it is really melted. The potentials' structures are approximate, which can leave the gaps a little too narrow, and the second's haven't been compared with measurements.", "check_against_measurements": "None of these values has been checked against measurements.", "atoms_in_the_cell": {"Ge": 10, "S": 36, "Sb": 18, "Se": 18}, "shows_crystalline_order": false, "formation_energy_ev_per_atom": -0.21, "r2scan_gap_ev": null, "r2scan_gap_without_tail_states_ev": 2.202, "hse06_gap_ev": null, "hse06_gap_without_tail_states_ev": 2.746, "relaxation": {"converged": true, "largest_force_left_ev_per_angstrom": 0.04}, "structure_from_the_learned_potential": {"cubic_cell_side_angstrom": 13.469, "positions_angstrom": {"Ge": [[2.239, 0.061, 7.898], [9.626, 1.569, 4.525], [8.528, 8.342, 12.598], [10.895, 0.187, 9.204], [1.705, 10.517, 12.984], [11.107, 7.707, 6.277], [0.27, 11.158, 2.451], [1.779, 0.341, 4.273], [10.167, 10.457, 10.585], [8.056, 1.772, 10.716]], "S": [[11.848, 10.712, 3.493], [10.553, 11.993, 12.184], [5.618, 10.795, 8.265], [2.558, 3.659, 10.473], [8.064, 9.768, 10.952], [7.829, 12.777, 0.648], [1.897, 12.686, 0.057], [3.724, 9.754, 12.51], [12.698, 3.842, 12.153], [6.183, 9.487, 4.908], [3.299, 8.366, 6.933], [1.49, 11.568, 7.614], [6.045, 3.115, 8.109], [12.675, 4.002, 2.368], [0.857, 9.371, 1.224], [3.015, 1.086, 6.009], [10.212, 1.298, 2.402], [1.996, 11.604, 3.849], [4.157, 4.406, 5.127], [5.208, 5.306, 1.629], [1.759, 7.112, 11.025], [9.466, 9.176, 5.996], [11.852, 7.014, 4.27], [3.821, 0.234, 9.459], [0.748, 1.427, 8.916], [10.66, 6.02, 7.706], [2.256, 1.69, 2.566], [7.334, 6.472, 12.387], [1.073, 5.8, 6.563], [12.789, 8.843, 7.238], [9.403, 1.814, 8.926], [2.235, 6.608, 3.196], [4.934, 1.586, 0.207], [10.712, 7.863, 12.798], [5.318, 8.075, 9.931], [2.115, 4.461, 0.494]], "Sb": [[7.615, 5.518, 1.154], [1.749, 4.566, 4.547], [4.275, 10.508, 6.189], [3.652, 5.603, 11.491], [1.157, 8.072, 5.634], [7.333, 8.132, 6.637], [4.713, 6.412, 3.79], [8.183, 3.906, 6.802], [13.299, 5.442, 0.457], [12.216, 12.096, 5.527], [4.678, 2.117, 2.634], [11.587, 8.189, 10.522], [2.911, 9.164, 10.244], [8.086, 1.665, 1.235], [5.369, 12.677, 0.729], [1.384, 2.682, 12.39], [10.654, 5.045, 3.376], [5.909, 13.268, 8.305]], "Se": [[13.388, 12.994, 1.019], [9.724, 12.95, 5.595], [12.449, 1.161, 7.654], [7.661, 5.927, 5.165], [11.956, 13.44, 11.301], [9.539, 7.046, 9.337], [7.864, 9.531, 1.06], [10.868, 3.456, 5.468], [0.49, 10.462, 10.994], [6.971, 13.168, 10.706], [5.306, 13.131, 3.284], [8.121, 7.668, 2.512], [4.768, 6.133, 9.141], [7.404, 2.245, 4.946], [9.348, 2.45, 12.582], [6.546, 3.562, 10.207], [10.085, 11.545, 8.502], [12.968, 0.825, 4.372]]}}, "structure_relaxed_by_dft": {"cubic_cell_side_angstrom": 13.469, "positions_angstrom": {"Ge": [[1.963, 0.055, 7.599], [9.553, 1.661, 4.575], [8.602, 8.349, 12.972], [10.706, 13.41, 9.078], [2.046, 10.803, 12.512], [11.082, 7.584, 6.398], [0.724, 11.094, 2.192], [1.995, 0.227, 4.017], [10.066, 10.402, 10.672], [7.925, 1.709, 10.772]], "S": [[12.754, 10.182, 3.546], [10.502, 12.08, 12.101], [5.442, 10.805, 8.436], [2.343, 3.597, 10.316], [8.026, 9.622, 11.244], [7.751, 12.821, 0.625], [1.921, 12.938, 13.156], [4.162, 10.237, 12.106], [12.68, 4.821, 12.113], [6.105, 9.435, 5.074], [3.135, 8.5, 7.297], [1.182, 11.542, 7.083], [5.926, 3.086, 8.26], [12.791, 4.027, 2.342], [1.282, 9.508, 0.705], [3.131, 0.868, 5.854], [10.083, 1.772, 2.4], [2.643, 11.701, 3.221], [4.108, 4.02, 5.134], [4.99, 6.224, 1.935], [1.976, 7.178, 11.001], [9.49, 9.028, 5.852], [12.036, 6.778, 4.538], [3.398, 0.185, 9.296], [0.388, 1.431, 8.424], [10.57, 5.957, 7.857], [2.154, 1.889, 2.536], [7.406, 6.458, 12.842], [1.249, 5.67, 7.01], [12.695, 8.788, 7.36], [9.407, 1.762, 9.097], [1.977, 6.146, 3.469], [4.841, 1.539, 13.439], [10.793, 7.861, 13.014], [5.431, 7.749, 9.855], [2.178, 4.438, 0.337]], "Sb": [[7.352, 5.674, 1.684], [1.613, 4.232, 4.977], [4.244, 10.518, 6.315], [3.664, 5.382, 11.324], [1.069, 7.807, 5.893], [7.361, 8.217, 6.792], [4.385, 6.338, 4.325], [7.963, 3.881, 7.01], [0.108, 5.76, 0.74], [12.465, 11.759, 5.587], [4.53, 2.494, 2.28], [11.608, 8.208, 10.715], [3.269, 9.041, 10.126], [7.899, 1.729, 1.22], [5.309, 12.762, 0.89], [0.91, 3.031, 12.2], [10.779, 4.889, 3.432], [5.645, 13.31, 8.353]], "Se": [[0.01, 12.897, 0.794], [9.778, 13.042, 5.515], [12.036, 0.736, 7.278], [7.266, 5.928, 5.463], [12.13, 13.049, 10.957], [9.552, 7.189, 9.391], [7.966, 9.512, 1.442], [10.991, 3.364, 5.503], [1.096, 10.554, 10.333], [6.637, 13.197, 10.767], [5.507, 0.301, 3.297], [8.561, 7.699, 2.786], [4.65, 5.979, 8.925], [7.317, 2.423, 4.981], [9.28, 2.36, 12.579], [6.689, 3.684, 10.259], [9.671, 11.374, 8.53], [13.144, 0.399, 4.224]]}}, "notes_on_the_results": {"why_null": "Values of r2scan_gap_ev and hse06_gap_ev that aren't known to be sound are left out."}, "run_times": ["the first learned potential's quench at 0.5 K/ps in LAMMPS, 4 melts to a run, 4 runs (400 atoms): 6,940 to 8,044 s each on 4 vCPUs (AMD EPYC).", "the second learned potential's quench at 0.5 K/ps in LAMMPS, 16 melts to a run: 8,732 s on 16 vCPUs (AMD EPYC).", "the second learned potential's quench of small cells in LAMMPS, 6 cells to a run: 137 s on 8 vCPUs (AMD EPYC).", "r²SCAN-D3 relaxation of the atoms in the DFT code, 6 cells to a run: 242 s on 16 vCPUs (AMD EPYC).", "HSE06 single point, 6 cells to a run: 238 s on 16 vCPUs (Intel Xeon).", "r²SCAN-D3 single point, 6 cells to a run: 70 s on 16 vCPUs (AMD EPYC)."]}